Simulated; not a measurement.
{"material": "Cm AlGa₃N₄(010) [wurtzite (11-20)] on P-4m2 AlGaAs₂(100) [zincblende (110)]", "family": "junctions of semiconductors and insulators", "design": {"substrate": "AlGaAs2", "film": "AlGa3N4", "fit": 1}, "method": "One abrupt interface between two stoichiometric slabs in vacuum, at 0 K, with the film strained to the substrate. Indices are on the axes of each space group's standard setting. Each crystal was relaxed beforehand in r²SCAN+rVV10 in VASP. The learned potential PET-MAD ranked its faces and endings, and with D3 chose the arrangement, and but for magnetic metals and some other magnets set the film's thinning and inner displacements and each slab's far face, which DFT holds as they are. r²SCAN+rVV10 in our DFT code (PAW, 480 eV, dipole correction) relaxed up to 6 Å on each side of the interface, and the same atoms of each slab alone, for up to three pairs of endings. The values are those of the pair with the highest work of separation less the cost of its two cuts, which is the potential's less what the bare slabs gain in DFT. Band edges are those of the unstrained bulk crystals in HSE06, plus any spin–orbit shift from r²SCAN in VASP, lined up by the atoms' potentials in each slab's middle, and followed to the interface along any field there.", "check_against_measurements": {"summary": "The valence offsets were compared with published measurements on 103 pairs, whatever face was measured, and the conduction offsets on 40, many of them derived from measured gaps. They were 0.91 and 0.93 eV off (root mean square). Half of the valence offsets were within 0.38 eV, but 19 missed by over 1 eV, and the worst by 3.9 eV. Sorted afterwards, those with a face that is said to be made neutral by a partly filled plane, or with a warning of a field, did no better than predicting no change, and those with a gap of over 6 eV were about 1.2 eV off. The work and the dipole are unchecked. About a fifth of the library was added after this comparison: most of its magnets, ordered alloys and semimetals, every crystal of over 24 atoms, and those with Pr, Nd or a noble gas.", "properties": {"valence offset": {"bar": "missed, with a mean error in a change of 0.92 eV, against a bar of 0.35 and 1.76 for predicting no change", "least_change_taken_as_resolved": "0.95 eV"}, "conduction offset": {"bar": "missed, with a mean error in a change of 0.70 eV, against a bar of 0.35 and 1.42 for predicting no change", "least_change_taken_as_resolved": "0.95 eV"}}}, "known_limit": "Our DFT code often warns that a k-mesh, which is shifted off Γ, lacks the crystal's symmetry. For 107 bulk crystals with that warning, the HSE06 gaps were within 0.1 eV of VASP's. Its effect on the slabs is untested.", "warnings": ["Under this face, AlGaAs₂'s ordered cell has planes with unlike shares of Ga and Al, where a random alloy's are alike. So its bare levels and the values belong to this ordering and ending, and needn't be the alloy's.", "AlGaAs₂ is a small ordered cell, which stands for a crystal whose mixed atoms are usually disordered. Its gap and band edges may differ from a random one's by a few tenths of an eV.", "AlGa₃N₄ is a small ordered cell, which stands for a crystal whose mixed atoms are usually disordered. Its gap and band edges may differ from a random one's by a few tenths of an eV.", "Nothing tests how far the two crystals would react in time, or whether this interface could be grown. Other faces, endings or oxygen contents can give very different values."], "caution": "Some of these results are doubtful; see the notes after them.", "substrate": {"formula": "AlGaAs2", "space_group": "P-4m2", "lattice_lengths_A": [3.996, 3.996, 5.672], "face": "(100)", "cells_in_the_ending": 1, "outer_planes_before_relaxing": "AlAs, GaAs at 2.0 Å", "on_the_relaxed_bare_face": "each element's outermost atom lies at a depth of 0.0 Å for As, 0.7 Å for Al and 2.1 Å for Ga", "hse06_gap_eV": 1.75, "r2scan_rvv10_gap_without_spin_orbit_coupling_eV": 1.46, "spin_orbit_coupling_included": true, "bare_ionisation_energy_eV": 5.41, "bare_electron_affinity_eV": 3.66}, "film": {"formula": "AlGa3N4", "space_group": "Cm", "lattice_lengths_A": [11.642, 3.161, 5.475], "face": "(010)", "cells_in_the_ending": 1, "outer_planes_before_relaxing": "AlGa₃N₄, AlGa₃N₄ at 1.6 Å", "on_the_relaxed_bare_face": "each element's outermost atom lies at a depth of 0.0 Å for N, 0.2 Å for Ga and 0.3 Å for Al", "note": "The lattice lengths are the unstrained crystal's, and the bare levels the strained film's.", "hse06_gap_eV": 3.73, "r2scan_rvv10_gap_without_spin_orbit_coupling_eV": 2.87, "spin_orbit_coupling_included": true, "bare_ionisation_energy_eV": 6.69, "bare_electron_affinity_eV": 2.96}, "fit": "2 cells of AlGa₃N₄(010) on 5 of AlGaAs₂(100), with [001] along [001], in 113.3 Å² and 312 atoms; the film is strained by +3.6% and −2.8% in the plane and −0.4% along its normal", "values": {"valence_offset_eV": -1.62, "conduction_offset_eV": 0.36, "work_of_separation_J_per_m2": 1.3, "shortest_distance_across_A": 1.86, "interface_dipole_eV": -0.34, "alignment": "straddling (type I), with the lower conduction edge in AlGaAs₂ and the higher valence edge in AlGaAs₂"}, "standard_errors": {}, "definitions": {"valence_offset_eV": "The film's valence edge less the substrate's.", "conduction_offset_eV": "The film's conduction edge less the substrate's.", "work_of_separation_J_per_m2": "The energy to part the interface into two relaxed slabs, with the film still strained.", "shortest_distance_across_A": "The shortest distance between an atom of the substrate and one of the film.", "interface_dipole_eV": "How far joining raises the film's levels against the substrate's, from where a common vacuum level puts them."}, "search": ["the learned potential PET-MAD, with D3's dispersion, relaxed 32 placings of 2 pairs of endings, and has a work of separation of 1.42 J/m² for this one", "AlGaAs₂ ends, before relaxing and in one cell of its face, in AlAs, GaAs at 2.0 Å", "AlGa₃N₄ ends, before relaxing and in one cell of its face, in AlGa₃N₄, AlGa₃N₄ at 1.6 Å", "AlGaAs₂'s indices are on its ordered cell's axes, and its (100) is the (110) face of its parent zincblende", "AlGa₃N₄'s indices are on its ordered cell's axes, and its (010) is the (11-20) face of its parent wurtzite"], "other_endings": ["in the same DFT with AlGaAs₂ ending in GaAs, AlAs at 2.0 Å, which ranks 0.24 J/m² behind: valence offset −1.41 eV, conduction offset +0.58 eV, dipole −0.22 eV and work of separation 1.06 J/m², with a bare ionisation energy of 5.51 eV for AlGaAs₂ and N–Ga nearest across (its joined cell's furthest atom, of Ga, moved 0.83 Å)"], "bonding": "shortest distance across 1.86 Å (N–Al, the film's atom first); contacts within 1.17 times their covalent radii and 0.7 Å of both atoms' shortest: N–Al 4.4 per nm² at 1.86–1.95 Å, N–As 0.9 per nm² at 2.01 Å, Ga–As 3.5 per nm² at 2.42–2.64 Å, Al–Al 0.9 per nm² at 2.52 Å", "structure": {"cell_A": [[0.0, 5.672, 0.0], [-19.98, 0.0, 0.0], [0.0, 0.0, 56.0]], "symbols": "Ga As Al As Ga As Al As Ga As Al As Ga As Al As Ga As Al As Ga As Al As Ga As Al As Ga As Al As Ga As Al As Ga As Al As Ga As Al As Ga As Al As Ga As Al As Ga As Al As Ga As Al As Ga As Al As Ga As Al As Ga As Al As Ga As Al As Ga As Al As Ga As Al As Ga As Al As Ga As Al As Ga As Al As Ga As Al As Ga As Al As Ga As Al As Ga As Al As Ga As Al As Ga As Al As Ga Ga Ga Al N N N N Ga Ga Ga Al N N N N Ga Ga Ga Al N N N N Ga Ga Ga Al N N N N Ga Ga Ga Al N N N N Ga Ga Ga Al N N N N Ga Ga Ga Al N N N N Ga Ga Ga Al N N N N Ga Ga Ga Al N N N N Ga Ga Ga Al N N N N Ga Ga Ga Al N N N N Ga Ga Ga Al N N N N Ga Ga Ga Al N N N N Ga Ga Ga Al N N N N Ga Ga Ga Al N N N N Ga Ga Ga Al N N N N Ga Ga Ga Al N N N N Ga Ga Ga Al N N N N Ga Ga Ga Al N N N N Ga Ga Ga Al N N N N Ga Ga Ga Al N N N N Ga Ga Ga Al N N N N Ga Ga Ga Al N N N N Ga Ga Ga Al N N N N", "substrate_atoms": 120, "positions_from_the_learned_potential_A": [[-15.99, 5.25, 8.05], [-13.99, 4.08, 7.36], [-13.99, 2.85, 9.49], [-15.99, 1.43, 9.61], [-15.98, 5.65, 11.61], [-13.98, 4.22, 11.56], [-13.99, 2.84, 13.59], [-15.98, 1.42, 13.59], [-15.98, 0.0, 15.58], [-13.99, 4.25, 15.58], [-13.99, 2.84, 17.58], [-15.98, 1.42, 17.58], [-15.98, 0.0, 19.58], [-13.99, 4.25, 19.58], [-13.99, 2.84, 21.58], [-15.98, 1.42, 21.58], [-15.98, 0.0, 23.58], [-13.99, 4.25, 23.58], [-13.93, 2.79, 25.53], [-15.99, 1.46, 25.5], [-16.0, 5.46, 27.21], [-13.95, 4.2, 27.5], [-14.53, 2.93, 29.48], [-15.82, 1.04, 29.24], [-11.99, 5.25, 8.05], [-9.99, 4.08, 7.36], [-9.99, 2.85, 9.49], [-11.99, 1.43, 9.61], [-11.98, 5.65, 11.61], [-9.99, 4.22, 11.56], [-9.99, 2.84, 13.59], [-11.99, 1.42, 13.59], [-11.99, 0.0, 15.58], [-9.99, 4.25, 15.58], [-9.99, 2.84, 17.58], [-11.99, 1.42, 17.58], [-11.99, 0.0, 19.58], [-9.99, 4.25, 19.58], [-9.99, 2.84, 21.58], [-11.99, 1.42, 21.58], [-11.99, 0.0, 23.58], [-9.99, 4.25, 23.58], [-10.0, 2.92, 25.62], [-11.94, 1.42, 25.57], [-12.03, 0.12, 27.64], [-9.95, 4.41, 27.64], [-10.13, 2.98, 29.6], [-12.09, 1.69, 29.57], [-7.99, 5.25, 8.05], [-6.0, 4.08, 7.36], [-5.99, 2.85, 9.49], [-7.99, 1.43, 9.61], [-7.99, 5.65, 11.61], [-5.99, 4.22, 11.56], [-5.99, 2.84, 13.59], [-7.99, 1.42, 13.59], [-7.99, 0.0, 15.58], [-5.99, 4.25, 15.58], [-5.99, 2.84, 17.58], [-7.99, 1.42, 17.58], [-7.99, 0.0, 19.58], [-5.99, 4.25, 19.58], [-5.99, 2.84, 21.58], [-7.99, 1.42, 21.58], [-7.99, 0.0, 23.58], [-5.99, 4.25, 23.58], [-5.98, 2.89, 25.62], [-7.99, 1.51, 25.58], [-7.96, 0.15, 27.59], [-6.01, 4.36, 27.64], [-5.84, 2.96, 29.62], [-7.98, 1.49, 29.72], [-4.0, 5.25, 8.05], [-2.0, 4.08, 7.36], [-2.0, 2.85, 9.49], [-4.0, 1.43, 9.61], [-3.99, 5.65, 11.61], [-2.0, 4.22, 11.56], [-2.0, 2.84, 13.59], [-4.0, 1.42, 13.59], [-4.0, 0.0, 15.58], [-2.0, 4.25, 15.58], [-2.0, 2.84, 17.58], [-4.0, 1.42, 17.58], [-4.0, 0.0, 19.58], [-2.0, 4.25, 19.58], [-2.0, 2.84, 21.58], [-4.0, 1.42, 21.58], [-4.0, 0.0, 23.58], [-2.0, 4.25, 23.58], [-2.05, 2.77, 25.54], [-4.03, 1.39, 25.59], [-3.94, 0.03, 27.63], [-2.04, 4.12, 27.57], [-1.26, 3.02, 29.64], [-4.03, 1.44, 29.62], [-0.0, 5.25, 8.05], [-17.98, 4.08, 7.36], [-17.98, 2.85, 9.49], [-0.0, 1.43, 9.61], [-19.98, 5.65, 11.61], [-17.98, 4.22, 11.56], [-17.98, 2.84, 13.59], [0.0, 1.42, 13.59], [0.0, 0.0, 15.58], [-17.98, 4.25, 15.58], [-17.98, 2.84, 17.58], [0.0, 1.42, 17.58], [0.0, 0.0, 19.58], [-17.98, 4.25, 19.58], [-17.98, 2.84, 21.58], [0.0, 1.42, 21.58], [0.0, 0.0, 23.58], [-17.98, 4.25, 23.58], [-17.99, 2.85, 25.61], [-0.01, 1.44, 25.51], [-0.03, 5.44, 27.23], [-18.0, 4.12, 27.76], [-17.99, 0.33, 29.7], [-0.23, 0.96, 29.31], [-10.89, 2.49, 48.39], [-13.4, 1.0, 48.37], [-15.88, 2.51, 48.38], [-8.39, 1.01, 48.36], [-12.7, 2.71, 48.54], [-15.2, 0.8, 48.64], [-7.7, 2.66, 48.58], [-10.14, 0.82, 48.6], [-5.8, 5.51, 47.09], [-8.29, 3.68, 47.07], [-10.78, 5.52, 47.09], [-13.28, 3.67, 47.05], [-7.74, 5.56, 47.02], [-10.21, 3.67, 47.04], [-12.72, 5.48, 47.04], [-15.16, 3.67, 47.04], [-10.8, 2.7, 45.43], [-13.29, 0.83, 45.43], [-15.78, 2.7, 45.43], [-8.29, 0.83, 45.43], [-12.75, 2.74, 45.45], [-15.22, 0.83, 45.47], [-7.73, 2.66, 45.46], [-10.18, 0.83, 45.46], [-5.8, 5.54, 43.88], [-8.29, 3.66, 43.88], [-10.79, 5.55, 43.88], [-13.28, 3.66, 43.88], [-7.75, 5.56, 43.88], [-10.22, 3.68, 43.88], [-12.73, 5.49, 43.88], [-15.17, 3.69, 43.88], [-10.8, 2.7, 42.31], [-13.29, 0.82, 42.31], [-15.78, 2.71, 42.31], [-8.29, 0.82, 42.31], [-12.74, 2.73, 42.31], [-15.22, 0.84, 42.31], [-7.73, 2.65, 42.31], [-10.18, 0.85, 42.31], [-5.8, 5.54, 40.73], [-8.29, 3.66, 40.73], [-10.79, 5.55, 40.73], [-13.28, 3.66, 40.73], [-7.75, 5.56, 40.73], [-10.22, 3.68, 40.73], [-12.73, 5.49, 40.73], [-15.17, 3.69, 40.73], [-10.8, 2.7, 39.16], [-13.29, 0.82, 39.16], [-15.78, 2.71, 39.16], [-8.29, 0.82, 39.16], [-12.74, 2.73, 39.16], [-15.22, 0.84, 39.16], [-7.73, 2.65, 39.16], [-10.18, 0.85, 39.16], [-5.8, 5.54, 37.58], [-8.29, 3.66, 37.58], [-10.79, 5.55, 37.58], [-13.28, 3.66, 37.58], [-7.75, 5.56, 37.58], [-10.22, 3.68, 37.58], [-12.73, 5.49, 37.58], [-15.17, 3.69, 37.58], [-10.8, 2.72, 36.01], [-13.29, 0.82, 36.05], [-15.77, 2.69, 36.01], [-8.29, 0.86, 36.02], [-12.75, 2.71, 36.04], [-15.23, 0.82, 35.99], [-7.72, 2.69, 35.99], [-10.17, 0.87, 35.99], [-5.82, 5.58, 34.45], [-8.3, 3.76, 34.49], [-10.78, 5.6, 34.42], [-13.28, 3.64, 34.51], [-7.76, 5.65, 34.39], [-10.21, 3.73, 34.42], [-12.72, 5.46, 34.53], [-15.17, 3.63, 34.36], [-10.74, 2.77, 32.84], [-13.3, 0.74, 32.96], [-15.77, 2.62, 32.78], [-8.26, 0.99, 32.85], [-12.67, 2.59, 33.02], [-15.23, 0.77, 32.84], [-7.73, 2.82, 32.84], [-10.13, 0.92, 32.79], [-5.54, 0.07, 31.2], [-8.25, 4.04, 31.47], [-10.99, 0.03, 31.27], [-13.22, 3.61, 31.64], [-7.58, 0.19, 31.21], [-10.12, 3.9, 31.23], [-12.74, 5.29, 31.59], [-15.01, 3.55, 31.19], [-0.9, 2.49, 48.39], [-3.41, 1.0, 48.37], [-5.89, 2.51, 48.38], [-18.38, 1.01, 48.36], [-2.71, 2.71, 48.54], [-5.21, 0.8, 48.64], [-17.69, 2.66, 48.58], [-0.15, 0.82, 48.6], [-15.79, 5.51, 47.09], [-18.28, 3.68, 47.07], [-0.8, 5.52, 47.09], [-3.29, 3.67, 47.05], [-17.73, 5.56, 47.02], [-0.22, 3.67, 47.04], [-2.73, 5.48, 47.04], [-5.17, 3.67, 47.04], [-0.81, 2.7, 45.43], [-3.3, 0.83, 45.43], [-5.79, 2.7, 45.43], [-18.28, 0.83, 45.43], [-2.76, 2.74, 45.45], [-5.23, 0.83, 45.47], [-17.72, 2.66, 45.46], [-0.19, 0.83, 45.46], [-15.79, 5.54, 43.88], [-18.28, 3.66, 43.88], [-0.8, 5.55, 43.88], [-3.29, 3.66, 43.88], [-17.74, 5.56, 43.88], [-0.23, 3.68, 43.88], [-2.74, 5.49, 43.88], [-5.18, 3.69, 43.88], [-0.81, 2.7, 42.31], [-3.3, 0.82, 42.31], [-5.79, 2.71, 42.31], [-18.28, 0.82, 42.31], [-2.75, 2.73, 42.31], [-5.23, 0.84, 42.31], [-17.72, 2.65, 42.31], [-0.19, 0.85, 42.31], [-15.79, 5.54, 40.73], [-18.28, 3.66, 40.73], [-0.8, 5.55, 40.73], [-3.29, 3.66, 40.73], [-17.74, 5.56, 40.73], [-0.23, 3.68, 40.73], [-2.74, 5.49, 40.73], [-5.18, 3.69, 40.73], [-0.81, 2.7, 39.16], [-3.3, 0.82, 39.16], [-5.79, 2.71, 39.16], [-18.28, 0.82, 39.16], [-2.75, 2.73, 39.16], [-5.23, 0.84, 39.16], [-17.72, 2.65, 39.16], [-0.19, 0.85, 39.16], [-15.79, 5.54, 37.58], [-18.28, 3.66, 37.58], [-0.8, 5.55, 37.58], [-3.29, 3.66, 37.58], [-17.74, 5.56, 37.58], [-0.23, 3.68, 37.58], [-2.74, 5.49, 37.58], [-5.18, 3.69, 37.58], [-0.81, 2.69, 36.02], [-3.3, 0.83, 36.04], [-5.79, 2.73, 36.02], [-18.28, 0.8, 36.02], [-2.75, 2.72, 36.02], [-5.24, 0.86, 36.01], [-17.72, 2.63, 35.99], [-0.18, 0.83, 35.99], [-15.81, 5.49, 34.44], [-18.29, 3.61, 34.45], [-0.81, 5.51, 34.45], [-3.3, 3.65, 34.48], [-17.75, 5.51, 34.44], [-0.24, 3.63, 34.38], [-2.74, 5.46, 34.52], [-5.19, 3.73, 34.44], [-0.89, 2.63, 32.86], [-3.32, 0.74, 32.94], [-5.8, 2.78, 32.89], [-18.3, 0.72, 32.87], [-2.82, 2.62, 32.93], [-5.25, 0.92, 32.89], [-17.72, 2.53, 32.79], [-0.2, 0.8, 32.84], [-15.65, 5.39, 31.28], [-18.47, 3.61, 31.45], [-0.97, 5.5, 31.34], [-3.47, 3.59, 31.47], [-17.68, 5.31, 31.4], [-0.36, 3.62, 31.19], [-2.78, 5.24, 31.54], [-5.33, 3.79, 31.25]], "relaxed_positions_A": [[-15.99, 5.25, 8.05], [-13.99, 4.08, 7.36], [-13.99, 2.85, 9.49], [-15.99, 1.43, 9.61], [-15.98, 5.65, 11.61], [-13.98, 4.22, 11.56], [-13.99, 2.84, 13.59], [-15.98, 1.42, 13.59], [-15.98, 0.0, 15.58], [-13.99, 4.25, 15.58], [-13.99, 2.84, 17.58], [-15.98, 1.42, 17.58], [-15.98, 0.0, 19.58], [-13.99, 4.25, 19.58], [-13.99, 2.84, 21.58], [-15.98, 1.42, 21.58], [-15.98, 0.0, 23.58], [-13.99, 4.25, 23.58], [-13.94, 2.78, 25.54], [-16.0, 1.47, 25.5], [-16.02, 5.45, 27.21], [-13.95, 4.21, 27.51], [-14.56, 2.96, 29.5], [-15.81, 1.04, 29.24], [-11.99, 5.25, 8.05], [-9.99, 4.08, 7.36], [-9.99, 2.85, 9.49], [-11.99, 1.43, 9.61], [-11.98, 5.65, 11.61], [-9.99, 4.22, 11.56], [-9.99, 2.84, 13.59], [-11.99, 1.42, 13.59], [-11.99, 0.0, 15.58], [-9.99, 4.25, 15.58], [-9.99, 2.84, 17.58], [-11.99, 1.42, 17.58], [-11.99, 0.0, 19.58], [-9.99, 4.25, 19.58], [-9.99, 2.84, 21.58], [-11.99, 1.42, 21.58], [-11.99, 0.0, 23.58], [-9.99, 4.25, 23.58], [-9.99, 2.91, 25.63], [-11.94, 1.41, 25.58], [-12.03, 0.1, 27.64], [-9.95, 4.38, 27.65], [-10.13, 2.96, 29.63], [-12.1, 1.68, 29.57], [-7.99, 5.25, 8.05], [-6.0, 4.08, 7.36], [-5.99, 2.85, 9.49], [-7.99, 1.43, 9.61], [-7.99, 5.65, 11.61], [-5.99, 4.22, 11.56], [-5.99, 2.84, 13.59], [-7.99, 1.42, 13.59], [-7.99, 0.0, 15.58], [-5.99, 4.25, 15.58], [-5.99, 2.84, 17.58], [-7.99, 1.42, 17.58], [-7.99, 0.0, 19.58], [-5.99, 4.25, 19.58], [-5.99, 2.84, 21.58], [-7.99, 1.42, 21.58], [-7.99, 0.0, 23.58], [-5.99, 4.25, 23.58], [-6.0, 2.83, 25.59], [-8.01, 1.47, 25.57], [-7.94, 0.11, 27.58], [-6.06, 4.22, 27.62], [-5.82, 2.89, 29.66], [-8.0, 1.46, 29.75], [-4.0, 5.25, 8.05], [-2.0, 4.08, 7.36], [-2.0, 2.85, 9.49], [-4.0, 1.43, 9.61], [-3.99, 5.65, 11.61], [-2.0, 4.22, 11.56], [-2.0, 2.84, 13.59], [-4.0, 1.42, 13.59], [-4.0, 0.0, 15.58], [-2.0, 4.25, 15.58], [-2.0, 2.84, 17.58], [-4.0, 1.42, 17.58], [-4.0, 0.0, 19.58], [-2.0, 4.25, 19.58], [-2.0, 2.84, 21.58], [-4.0, 1.42, 21.58], [-4.0, 0.0, 23.58], [-2.0, 4.25, 23.58], [-2.05, 2.77, 25.55], [-4.03, 1.36, 25.59], [-4.01, -0.1, 27.59], [-2.02, 4.09, 27.56], [-1.46, 3.09, 29.81], [-4.18, 1.19, 29.6], [-0.0, 5.25, 8.05], [-17.98, 4.08, 7.36], [-17.98, 2.85, 9.49], [-0.0, 1.43, 9.61], [-19.98, 5.65, 11.61], [-17.98, 4.22, 11.56], [-17.98, 2.84, 13.59], [0.0, 1.42, 13.59], [0.0, 0.0, 15.58], [-17.98, 4.25, 15.58], [-17.98, 2.84, 17.58], [0.0, 1.42, 17.58], [0.0, 0.0, 19.58], [-17.98, 4.25, 19.58], [-17.98, 2.84, 21.58], [0.0, 1.42, 21.58], [0.0, 0.0, 23.58], [-17.98, 4.25, 23.58], [-18.01, 2.87, 25.64], [-0.0, 1.43, 25.52], [-0.07, 5.48, 27.3], [-18.01, 4.12, 27.79], [-18.02, 0.43, 29.76], [-0.24, 1.09, 29.35], [-10.88, 2.53, 48.43], [-13.39, 1.03, 48.42], [-15.87, 2.55, 48.42], [-8.38, 1.04, 48.4], [-12.69, 2.74, 48.58], [-15.2, 0.84, 48.68], [-7.69, 2.7, 48.62], [-10.13, 0.86, 48.64], [-5.8, 5.55, 47.13], [-8.28, 3.71, 47.11], [-10.78, 5.56, 47.13], [-13.27, 3.7, 47.1], [-7.73, 5.6, 47.06], [-10.21, 3.71, 47.08], [-12.71, 5.52, 47.08], [-15.16, 3.71, 47.08], [-10.79, 2.73, 45.48], [-13.28, 0.87, 45.47], [-15.78, 2.74, 45.47], [-8.29, 0.86, 45.47], [-12.74, 2.77, 45.49], [-15.21, 0.86, 45.51], [-7.73, 2.7, 45.5], [-10.17, 0.87, 45.5], [-5.8, 5.58, 43.92], [-8.28, 3.7, 43.92], [-10.78, 5.59, 43.92], [-13.28, 3.69, 43.92], [-7.74, 5.6, 43.92], [-10.22, 3.72, 43.92], [-12.72, 5.53, 43.92], [-15.16, 3.72, 43.92], [-10.79, 2.74, 42.35], [-13.28, 0.86, 42.35], [-15.77, 2.75, 42.35], [-8.28, 0.86, 42.35], [-12.74, 2.76, 42.35], [-15.21, 0.88, 42.35], [-7.72, 2.69, 42.35], [-10.17, 0.89, 42.35], [-5.8, 5.58, 40.77], [-8.28, 3.7, 40.77], [-10.78, 5.59, 40.77], [-13.28, 3.69, 40.77], [-7.74, 5.6, 40.77], [-10.22, 3.72, 40.77], [-12.72, 5.53, 40.77], [-15.16, 3.72, 40.77], [-10.79, 2.74, 39.2], [-13.28, 0.86, 39.2], [-15.77, 2.75, 39.2], [-8.28, 0.86, 39.2], [-12.74, 2.76, 39.2], [-15.21, 0.88, 39.2], [-7.72, 2.69, 39.2], [-10.17, 0.89, 39.2], [-5.8, 5.58, 37.62], [-8.28, 3.7, 37.62], [-10.78, 5.59, 37.62], [-13.28, 3.69, 37.62], [-7.74, 5.6, 37.62], [-10.22, 3.72, 37.62], [-12.72, 5.53, 37.62], [-15.16, 3.72, 37.62], [-10.78, 2.75, 36.04], [-13.28, 0.86, 36.08], [-15.76, 2.73, 36.03], [-8.28, 0.88, 36.05], [-12.73, 2.74, 36.09], [-15.21, 0.86, 36.03], [-7.72, 2.72, 36.04], [-10.16, 0.9, 36.04], [-5.81, 5.6, 34.47], [-8.27, 3.76, 34.49], [-10.76, 5.62, 34.45], [-13.25, 3.67, 34.54], [-7.75, 5.66, 34.44], [-10.2, 3.75, 34.46], [-12.69, 5.49, 34.58], [-15.15, 3.67, 34.41], [-10.71, 2.79, 32.86], [-13.27, 0.77, 33.0], [-15.74, 2.65, 32.82], [-8.24, 0.98, 32.86], [-12.65, 2.62, 33.06], [-15.2, 0.81, 32.89], [-7.72, 2.82, 32.87], [-10.12, 0.94, 32.84], [-5.57, 0.0, 31.21], [-8.2, 3.95, 31.37], [-10.96, 0.04, 31.3], [-13.2, 3.64, 31.66], [-7.6, 0.16, 31.23], [-10.13, 3.89, 31.26], [-12.73, 5.31, 31.64], [-15.0, 3.58, 31.22], [-0.89, 2.53, 48.43], [-3.4, 1.03, 48.42], [-5.88, 2.55, 48.42], [-18.37, 1.04, 48.4], [-2.7, 2.74, 48.58], [-5.21, 0.84, 48.68], [-17.68, 2.7, 48.62], [-0.14, 0.86, 48.64], [-15.79, 5.55, 47.13], [-18.27, 3.71, 47.11], [-0.79, 5.56, 47.13], [-3.28, 3.7, 47.1], [-17.72, 5.6, 47.06], [-0.22, 3.71, 47.08], [-2.72, 5.52, 47.08], [-5.17, 3.71, 47.08], [-0.8, 2.73, 45.48], [-3.29, 0.87, 45.47], [-5.79, 2.74, 45.47], [-18.28, 0.86, 45.47], [-2.75, 2.77, 45.49], [-5.22, 0.86, 45.51], [-17.71, 2.7, 45.5], [-0.18, 0.87, 45.5], [-15.79, 5.58, 43.92], [-18.27, 3.7, 43.92], [-0.79, 5.59, 43.92], [-3.29, 3.69, 43.92], [-17.73, 5.6, 43.92], [-0.23, 3.72, 43.92], [-2.73, 5.53, 43.92], [-5.17, 3.72, 43.92], [-0.8, 2.74, 42.35], [-3.29, 0.86, 42.35], [-5.78, 2.75, 42.35], [-18.27, 0.86, 42.35], [-2.75, 2.76, 42.35], [-5.22, 0.88, 42.35], [-17.71, 2.69, 42.35], [-0.18, 0.89, 42.35], [-15.79, 5.58, 40.77], [-18.27, 3.7, 40.77], [-0.79, 5.59, 40.77], [-3.29, 3.69, 40.77], [-17.73, 5.6, 40.77], [-0.23, 3.72, 40.77], [-2.73, 5.53, 40.77], [-5.17, 3.72, 40.77], [-0.8, 2.74, 39.2], [-3.29, 0.86, 39.2], [-5.78, 2.75, 39.2], [-18.27, 0.86, 39.2], [-2.75, 2.76, 39.2], [-5.22, 0.88, 39.2], [-17.71, 2.69, 39.2], [-0.18, 0.89, 39.2], [-15.79, 5.58, 37.62], [-18.27, 3.7, 37.62], [-0.79, 5.59, 37.62], [-3.29, 3.69, 37.62], [-17.73, 5.6, 37.62], [-0.23, 3.72, 37.62], [-2.73, 5.53, 37.62], [-5.17, 3.72, 37.62], [-0.81, 2.73, 36.04], [-3.3, 0.87, 36.08], [-5.78, 2.76, 36.04], [-18.28, 0.84, 36.05], [-2.75, 2.76, 36.08], [-5.24, 0.89, 36.06], [-17.7, 2.67, 36.04], [-0.17, 0.87, 36.04], [-15.79, 5.53, 34.47], [-18.28, 3.66, 34.48], [-0.81, 5.57, 34.47], [-3.3, 3.7, 34.51], [-17.73, 5.55, 34.49], [-0.22, 3.69, 34.43], [-2.73, 5.51, 34.58], [-5.19, 3.74, 34.48], [-0.88, 2.7, 32.86], [-3.32, 0.83, 32.99], [-5.77, 2.78, 32.89], [-18.28, 0.78, 32.91], [-2.8, 2.7, 33.0], [-5.25, 0.91, 32.92], [-17.68, 2.6, 32.86], [-0.16, 0.87, 32.9], [-15.62, 5.45, 31.3], [-18.41, 3.68, 31.49], [-0.94, 5.56, 31.36], [-3.32, 3.65, 31.41], [-17.64, 5.4, 31.44], [-0.27, 3.68, 31.24], [-2.73, 5.35, 31.67], [-5.25, 3.73, 31.26]], "largest_force_eV_per_A": 0.066}, "notes_on_the_results": {"warnings": ["The joined cell has rearranged, moving an atom of Al in AlGaAs₂ by 2.4 Å, and another search could end elsewhere."]}, "run_times": ["structure search with the learned potential PET-MAD and D3 (312 atoms): 607 s on 16 vCPUs (AMD EPYC).", "r²SCAN+rVV10 potentials and edges of a bulk crystal in our DFT code, 2 runs (4 to 8 atoms): 7 to 8 s each on 16 vCPUs (Intel Xeon).", "HSE06 band edges of a bulk crystal in our DFT code, 2 runs (4 to 8 atoms): 9 to 14 s each on 16 vCPUs (AMD EPYC, Intel Xeon).", "r²SCAN+rVV10 relaxation of a slab in our DFT code, 2 runs (312 atoms): 2,639 to 3,101 s each on 60 vCPUs (Intel Xeon).", "r²SCAN+rVV10 single point of a slab in our DFT code, 2 runs (312 atoms): 539 to 686 s each on 60 vCPUs (Intel Xeon).", "r²SCAN+rVV10 relaxation of a slab in our DFT code, 3 runs (120 to 192 atoms): 248 to 299 s each on 16 vCPUs (AMD EPYC, Intel Xeon).", "r²SCAN+rVV10 single point of a slab in our DFT code, 3 runs (120 to 192 atoms): 144 to 269 s each on 16 vCPUs (Intel Xeon)."]}